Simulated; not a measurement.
{"series": "Adsorption of the methylchlorosilanes on hydroxylated anatase TiO₂(001), with 4.7 terminal OH per nm², beyond DFT", "what_changes": "the number of Cl", "about": "These values are gathered from the members' own records, and the series may have further members that aren't given here. A pair of members is compared in the methods that have both. The methods disagree on it if two put it in opposite orders, each by more than any stated margin, and it's otherwise too close to tell if one is within that margin. Signs are counted likewise. A percentage is null where the mean size is within the margin. Agreement between methods doesn't show that they're right.", "quantities": [{"quantity": "adsorption energy, in eV", "methods_and_checks": ["Plane-wave PAW DFT, with one adsorbate in a periodic slab's cell. A learned potential proposed the poses, r²SCAN+rVV10 relaxed the best, and the other functionals took its lowest structure, which they relaxed again on metals and left as it was elsewhere, so another form may be lower in them. Each value is for the lowest structure found in which the adsorbate stays whole, counted from the clean slab and the free adsorbate, and is negative for binding. A member that reacted in every start, or in effect in its lowest structure, is missing. Reactions weren't searched for and no barrier was calculated, so a member with no remark on a lower product may be only metastable too. Members can also differ in their cell, as each one's coverage shows, and unlike surfaces in their slab's thickness and in how fully they're ended. The methods beyond DFT are single points on r²SCAN+rVV10's structures. The RPA takes the whole slab and PBEsol's orbitals, and rSE adds renormalised single excitations. A CCSD(T)-corrected value is RPA+rSE's on the slab, or failing that r²SCAN+rVV10's, plus CCSD(T)'s difference from it on a capped cluster."], "members": [{"member": "SiMe3Cl", "note": "0.8 per nm²; hydrogen-bonded; in r²SCAN+rVV10 its class is unchecked against measurements; in RPA+rSE its class is unchecked against measurements", "RPA+rSE": -0.62, "RPA": -0.48, "r²SCAN+rVV10": -0.6, "rev-vdW-DF2": -0.53, "RPBE-D3": -0.7, "HSE06-D3": -0.76, "ωB97M-V": -0.63}, {"member": "SiCl4", "note": "0.8 per nm²; Cl bonded to the surface's Ti at 2.48 Å, hydrogen-bonded; in r²SCAN+rVV10 its class is unchecked against measurements; in RPA+rSE its class is unchecked against measurements; a value beyond DFT has a doubt", "RPA+rSE": -1.18, "RPA": -0.54, "r²SCAN+rVV10": -0.75, "rev-vdW-DF2": -0.45, "RPBE-D3": -0.19, "HSE06-D3": -0.85, "ωB97M-V": -0.77}], "agreement": {"margin": 0.05, "all methods": {"on_each_member's_sign": {"agree": 2, "disagree": 0}, "on_each_pair's_order": {"agree": 0, "disagree": 1}}, "RPA against RPA+rSE": {"on_each_member's_sign": {"agree": 2, "disagree": 0}, "on_each_pair's_order": {"agree": 1, "disagree": 0}, "mean_difference": 0.39, "mean_absolute_difference_as_percent_of_the_mean_size": 43.3, "mean_absolute_difference_in_changes_between_members_as_percent_of_their_mean_size": 89.3}, "r²SCAN+rVV10 against RPA+rSE": {"on_each_member's_sign": {"agree": 2, "disagree": 0}, "on_each_pair's_order": {"agree": 1, "disagree": 0}, "mean_difference": 0.225, "mean_absolute_difference_as_percent_of_the_mean_size": 25.0, "mean_absolute_difference_in_changes_between_members_as_percent_of_their_mean_size": 73.2}, "rev-vdW-DF2 against RPA+rSE": {"on_each_member's_sign": {"agree": 2, "disagree": 0}, "on_each_pair's_order": {"agree": 0, "disagree": 1}, "mean_difference": 0.41, "mean_absolute_difference_as_percent_of_the_mean_size": 45.6, "mean_absolute_difference_in_changes_between_members_as_percent_of_their_mean_size": 114.3}, "RPBE-D3 against RPA+rSE": {"on_each_member's_sign": {"agree": 2, "disagree": 0}, "on_each_pair's_order": {"agree": 0, "disagree": 1}, "mean_difference": 0.455, "mean_absolute_difference_as_percent_of_the_mean_size": 59.4, "mean_absolute_difference_in_changes_between_members_as_percent_of_their_mean_size": 191.1}, "HSE06-D3 against RPA+rSE": {"on_each_member's_sign": {"agree": 2, "disagree": 0}, "on_each_pair's_order": {"agree": 1, "disagree": 0}, "mean_difference": 0.095, "mean_absolute_difference_as_percent_of_the_mean_size": 26.1, "mean_absolute_difference_in_changes_between_members_as_percent_of_their_mean_size": 83.9}, "ωB97M-V against RPA+rSE": {"on_each_member's_sign": {"agree": 2, "disagree": 0}, "on_each_pair's_order": {"agree": 1, "disagree": 0}, "mean_difference": 0.2, "mean_absolute_difference_as_percent_of_the_mean_size": 23.3, "mean_absolute_difference_in_changes_between_members_as_percent_of_their_mean_size": 75.0}}}]}